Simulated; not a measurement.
{"series": "A film of wurtzite AlN (0001), 8 cation planes thick, at the polar bulk's lattice, between Al(111) electrodes, polarised upwards, with one N vacancy", "what_changes": "the defect's depth, from the bottom", "about": "These values are gathered from the members' own records, and the series may have further members that aren't given here. A pair of members is compared in the methods that have both. The methods disagree on it if two put it in opposite orders, each by more than any stated margin, and it's otherwise too close to tell if one is within that margin. Signs are counted likewise. A percentage is null where the mean size is within the margin. Agreement between methods doesn't show that they're right.", "quantities": [{"quantity": "the energy to make the defect, in eV, against half of N₂", "methods_and_checks": ["Each is a shorted, periodic stack at 0 K, relaxed in r²SCAN+rVV10 in VASP from one domain, with interfaces that the learned potential PET-MAD proposed. The other methods are single points on that structure. The electrodes are strained onto the film, by amounts and in cells that can differ between members. An alloy is one ordered arrangement. A stack with an electrode of pure Fe, Co or Ni has collinear spin, and any other has no spin, even if it's magnetic. A defect can trade electrons with the electrodes, and a charged one is then a sheet of charge, which can cost more than a dilute one would. These energies have no measured values to be checked against. Faces of nearly the same energy can have very different barriers, and the search can miss a lower one. Between HfO₂, Hf₀.₅Zr₀.₅O₂ and ZrO₂ on one electrode, beyond the usual shift between those films, 30% of the barriers differed by over 0.25 eV (14% of their mean), and the worst by 2.5 eV, which can reverse the change on switching. So such a difference may come from the face that was found, and not from the film or electrode."], "members": [{"member": "in the outermost layer at the bottom face", "note": "There is one in 58 Å², and the emptied site is -0.5 Å above the bottom cation plane. It has doubts on a distorted electrode.", "r²SCAN+rVV10": 4.23, "PBEsol": 3.59, "LDA": 4.12, "RPBE": 3.07}, {"member": "in the layer of cation plane 2", "note": "There is one in 58 Å², and the emptied site is 1.9 Å above the bottom cation plane. It has doubts on a distorted electrode.", "r²SCAN+rVV10": 5.68, "PBEsol": 4.97, "LDA": 5.49, "RPBE": 4.44}, {"member": "in the layer of cation plane 3", "note": "There is one in 58 Å², and the emptied site is 4.4 Å above the bottom cation plane. It has doubts on a distorted electrode.", "r²SCAN+rVV10": 5.8, "PBEsol": 5.13, "LDA": 5.63, "RPBE": 4.6}, {"member": "in the layer of cation plane 4", "note": "There is one in 58 Å², and the emptied site is 6.9 Å above the bottom cation plane. It has doubts on a distorted electrode.", "r²SCAN+rVV10": 6.02, "PBEsol": 5.3, "LDA": 5.81, "RPBE": 4.78}, {"member": "in the layer of cation plane 5", "note": "There is one in 58 Å², and the emptied site is 9.3 Å above the bottom cation plane. It has doubts on a distorted electrode.", "r²SCAN+rVV10": 6.02, "PBEsol": 5.3, "LDA": 5.81, "RPBE": 4.78}, {"member": "in the layer of cation plane 6", "note": "There is one in 58 Å², and the emptied site is 11.8 Å above the bottom cation plane. It has doubts on a distorted electrode.", "r²SCAN+rVV10": 5.9, "PBEsol": 5.18, "LDA": 5.69, "RPBE": 4.67}, {"member": "in the layer of cation plane 7", "note": "There is one in 58 Å², and the emptied site is 14.3 Å above the bottom cation plane. It has doubts on a distorted electrode.", "r²SCAN+rVV10": 5.61, "PBEsol": 4.91, "LDA": 5.41, "RPBE": 4.39}, {"member": "in the outermost layer at the top face", "note": "There is one in 58 Å², and the emptied site is 16.8 Å above the bottom cation plane. It has doubts on a distorted electrode.", "r²SCAN+rVV10": 4.53, "PBEsol": 3.93, "LDA": 4.44, "RPBE": 3.36}], "agreement": {"margin": 0.05, "all methods": {"on_each_member's_sign": {"agree": 8, "disagree": 0}, "on_each_pair's_order": {"agree": 25, "disagree": 0, "too_close_to_tell": 3}}, "PBEsol against r²SCAN+rVV10": {"on_each_member's_sign": {"agree": 8, "disagree": 0}, "on_each_pair's_order": {"agree": 26, "disagree": 0, "too_close_to_tell": 2}, "mean_difference": -0.685, "mean_absolute_difference_as_percent_of_the_mean_size": 12.5, "mean_absolute_difference_in_changes_between_members_as_percent_of_their_mean_size": 6.7}, "LDA against r²SCAN+rVV10": {"on_each_member's_sign": {"agree": 8, "disagree": 0}, "on_each_pair's_order": {"agree": 27, "disagree": 0, "too_close_to_tell": 1}, "mean_difference": -0.174, "mean_absolute_difference_as_percent_of_the_mean_size": 3.2, "mean_absolute_difference_in_changes_between_members_as_percent_of_their_mean_size": 7.0}, "RPBE against r²SCAN+rVV10": {"on_each_member's_sign": {"agree": 8, "disagree": 0}, "on_each_pair's_order": {"agree": 26, "disagree": 0, "too_close_to_tell": 2}, "mean_difference": -1.21, "mean_absolute_difference_as_percent_of_the_mean_size": 22.2, "mean_absolute_difference_in_changes_between_members_as_percent_of_their_mean_size": 5.0}}}]}